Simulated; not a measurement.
{"formula": "Zr2Ru5B2Sb", "space_group": "P4/mbm", "property": "Bader charges", "method": {"name": "r²SCAN, with Bader's analysis of the density", "program": "our DFT code", "known_error": "In our tests on over 100 crystals, our DFT code's and VASP's mean charges of an element differed by 0.01 e in the median, and by about 0.3 e at most, in perchlorates, where our DFT code's match a calculation with all the electrons."}, "notes": ["Sites are numbered by element in the order of the structure's list, and are given only where an element's atoms differ by 0.05 e or more.", "A Bader charge is not an oxidation state: in a salt it's usually smaller, and in an alloy it also counts how the atoms share the space.", "Our own script averages the atoms' charges, and gives any maximum of the density on a bond between two like atoms of a non-metal or metalloid to those atoms.", "Electrons between the atoms, as in an electride, count as an atom's unless the density has a maximum there.", "The values leave out spin–orbit coupling."], "structure": {"cell": {"a": 9.47, "c": 3.099}, "sites": [["Zr", "4g", 0.1753, 0.6753, 0], ["Ru", "2c", 0, 0.5, 0.5], ["Ru", "8j", 0.0706, 0.2201, 0.5], ["B", "4g", 0.3793, 0.8793, 0], ["Sb", "2a", 0, 0, 0]], "relaxed_in": "r²SCAN", "starting_structure": "a guess, made by putting other elements into another crystal's structure, and relaxing or resizing it with learned potentials"}, "values": {"mean_charges_e": {"Zr": 1.71, "Ru": -0.6, "B": -0.35, "Sb": 0.26}, "charges_of_unlike_sites_e": {"Ru1": -0.51, "Ru2": -0.62}, "mean_basin_volumes_Å3": {"Zr": 12.5, "Ru": 16.3, "B": 7.9, "Sb": 16.7}}, "ground_state": {"method": "r²SCAN", "program": "our DFT code", "energy_above_hull_meV_per_atom": 0, "magnetic_order": "none"}, "run_times": {"this_property": ["Our DFT code, r²SCAN single point with Bader charges (20 atoms, 324 k-points): 22 s on 16 vCPUs (AMD EPYC)."]}}